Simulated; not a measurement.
{"material": "F-43m ZnTe(110) on Fm-3m NaI(100)", "family": "junctions of semiconductors and insulators", "design": {"substrate": "NaI", "film": "ZnTe", "fit": 1}, "method": "One abrupt interface between two stoichiometric slabs in vacuum, at 0 K, with the film strained to the substrate. Each crystal was relaxed beforehand in r²SCAN+rVV10 in VASP. The learned potential PET-MAD ranked its faces and endings, and with D3 chose the arrangement, and but for a ferromagnet set the film's thinning and inner displacements and each slab's far face, which DFT holds as they are. r²SCAN+rVV10 in our DFT code (PAW, 480 eV, dipole correction) relaxed up to 6 Å on each side of the interface, and the same atoms of each slab alone, for up to three pairs of endings. The values are those of the pair with the highest work of separation less what its two cuts cost in the potential. Band edges are those of the unstrained bulk crystals in HSE06, plus any spin–orbit shift from r²SCAN in VASP, lined up by the atoms' potentials in each slab's middle, and followed to the interface along any field there.", "check_against_measurements": {"summary": "The valence offsets were compared with published measurements on 103 pairs, whatever face was measured, and the conduction offsets on 40, many of them derived from measured gaps. They were 0.91 and 0.93 eV off (root mean square). Half of the valence offsets were within 0.38 eV, but 19 missed by over 1 eV, and the worst by 3.9 eV. Sorted afterwards, those with a face that is said to be made neutral by a partly filled plane, or with a warning of a field, did no better than predicting no change, and those with a gap of over 6 eV were about 1.2 eV off. The work and the dipole are unchecked. About a fifth of the library was added after this comparison: most of its magnets, ordered alloys and semimetals, every crystal of over 24 atoms, and those with Pr, Nd or a noble gas.", "properties": {"valence offset": {"bar": "missed, with a mean error in a change of 0.92 eV, against a bar of 0.35 and 1.76 for predicting no change", "least_change_taken_as_resolved": "0.95 eV"}, "conduction offset": {"bar": "missed, with a mean error in a change of 0.70 eV, against a bar of 0.35 and 1.42 for predicting no change", "least_change_taken_as_resolved": "0.95 eV"}}}, "known_limit": "Our DFT code often warns that a k-mesh, which is shifted off Γ, lacks the crystal's symmetry. For 107 bulk crystals with that warning, the HSE06 gaps were within 0.1 eV of VASP's. Its effect on the slabs is untested.", "warnings": ["Nothing tests whether the two crystals would react, or whether this interface could be grown. Other faces, endings or oxygen contents can give very different values."], "substrate": {"formula": "NaI", "space_group": "Fm-3m", "lattice_lengths_A": [6.381, 6.381, 6.381], "face": "(100)", "cells_in_the_ending": 1, "outer_planes_before_relaxing": "NaI, NaI at 3.2 Å", "hse06_gap_eV": 4.47, "spin_orbit_coupling_included": true, "bare_ionisation_energy_eV": 6.13, "bare_electron_affinity_eV": 1.66}, "film": {"formula": "ZnTe", "space_group": "F-43m", "lattice_lengths_A": [6.085, 6.085, 6.085], "face": "(110)", "cells_in_the_ending": 1, "outer_planes_before_relaxing": "ZnTe, ZnTe at 2.2 Å", "hse06_gap_eV": 2.03, "spin_orbit_coupling_included": true, "bare_ionisation_energy_eV": 5.39, "bare_electron_affinity_eV": 3.35}, "fit": "3 cells of ZnTe(110) on 4 of NaI(100), with [001] along [001], in 81.4 Å² and 102 atoms; the film is strained by +4.9% and −1.1% in the plane and −1.7% along its normal", "values": {"valence_offset_eV": 1.24, "conduction_offset_eV": -1.19, "work_of_separation_J_per_m2": 0.15, "shortest_distance_across_A": 3.03, "interface_dipole_eV": 0.5, "alignment": "straddling (type I), with the lower conduction edge in ZnTe and the higher valence edge in ZnTe"}, "standard_errors": {}, "definitions": {"valence_offset_eV": "The film's valence edge less the substrate's.", "conduction_offset_eV": "The film's conduction edge less the substrate's.", "work_of_separation_J_per_m2": "The energy to part the interface into two relaxed slabs, with the film still strained.", "shortest_distance_across_A": "The shortest distance between an atom of the substrate and one of the film.", "interface_dipole_eV": "How far joining raises the film's levels against the substrate's, from where a common vacuum level puts them."}, "search": ["the learned potential PET-MAD, with D3's dispersion, relaxed 32 placings, and has a work of separation of 0.17 J/m² for this one", "NaI ends, before relaxing and in one cell of its face, in NaI, NaI at 3.2 Å", "ZnTe ends, before relaxing and in one cell of its face, in ZnTe, ZnTe at 2.2 Å"], "other_endings": [], "bonding": "shortest distance across 3.03 Å (Zn–I, the film's atom first); contacts within 1.17 times their covalent radii and 0.7 Å of both atoms' shortest: Zn–I 1.2 per nm² at 3.03 Å, Te–Na 1.2 per nm² at 3.36 Å", "structure": {"cell_A": [[4.512, 4.512, 0.0], [-9.024, 9.024, 0.0], [0.0, 0.0, 50.4]], "symbols": "Na I Na I Na I Na I Na I Na I Na I Na I Na I Na I Na I Na I Na I Na I Na I Na I Na I Na I Na I Na I Na I Na I Na I Na I Zn Te Zn Te Zn Te Zn Te Zn Te Zn Te Zn Te Zn Te Zn Te Zn Te Zn Te Zn Te Zn Te Zn Te Zn Te Zn Te Zn Te Zn Te Zn Te Zn Te Zn Te Zn Te Zn Te Zn Te Zn Te Zn Te Zn Te", "substrate_atoms": 48, "positions_from_the_learned_potential_A": [[-2.25, 6.77, 7.1], [-4.51, 4.51, 6.92], [-4.5, 4.52, 10.13], [-2.25, 6.77, 10.2], [-2.26, 6.77, 13.36], [-4.51, 4.51, 13.36], [-4.51, 4.51, 16.55], [-2.26, 6.77, 16.55], [-2.26, 6.78, 19.66], [0.04, 8.99, 19.74], [-4.52, 4.54, 22.86], [-2.27, 6.78, 22.72], [-6.76, 6.77, 7.1], [-4.51, 9.02, 6.92], [-4.5, 9.03, 10.13], [-6.77, 6.77, 10.2], [-6.77, 6.77, 13.36], [-4.51, 9.02, 13.36], [-4.51, 9.02, 16.55], [-6.77, 6.77, 16.55], [-6.75, 6.78, 19.81], [-4.51, 9.03, 19.73], [-4.5, 9.05, 23.02], [-6.74, 6.8, 23.07], [-6.76, 11.28, 7.1], [-9.02, 9.02, 6.92], [-9.01, 9.03, 10.13], [-6.77, 11.28, 10.2], [2.26, 2.26, 13.36], [0.0, 0.0, 13.36], [0.0, 0.0, 16.55], [2.26, 2.26, 16.55], [-6.76, 11.27, 19.67], [4.47, 4.55, 19.74], [-9.0, 9.01, 22.86], [-6.76, 11.27, 22.72], [-2.25, 2.26, 7.1], [0.01, 4.51, 6.92], [0.01, 4.52, 10.13], [-2.25, 2.26, 10.2], [-2.26, 2.26, 13.36], [0.0, 4.51, 13.36], [0.0, 4.51, 16.55], [-2.26, 2.26, 16.55], [-2.25, 2.26, 19.62], [0.0, 4.51, 19.86], [0.03, 4.55, 23.2], [-2.21, 2.31, 23.96], [-4.75, 11.81, 42.75], [1.87, 3.4, 43.48], [0.84, 2.37, 41.28], [-7.8, 8.77, 41.2], [-4.43, 12.13, 39.08], [1.96, 3.49, 39.11], [0.84, 2.36, 36.99], [-7.8, 8.76, 36.99], [-4.42, 12.14, 34.88], [1.97, 3.5, 34.88], [0.84, 2.36, 32.76], [-7.8, 8.76, 32.76], [-4.43, 12.13, 30.66], [1.97, 3.5, 30.67], [0.82, 2.42, 28.52], [-7.82, 8.78, 28.54], [-4.77, 11.83, 26.99], [1.86, 3.44, 26.36], [1.26, 5.8, 42.75], [-1.13, 6.41, 43.48], [-2.16, 5.38, 41.28], [-1.79, 2.75, 41.2], [1.58, 6.12, 39.08], [-1.05, 6.49, 39.11], [-2.17, 5.37, 36.99], [-1.79, 2.74, 36.99], [1.59, 6.12, 34.88], [-1.03, 6.5, 34.88], [-2.17, 5.37, 32.76], [-1.79, 2.74, 32.76], [1.59, 6.13, 30.65], [-1.04, 6.5, 30.66], [-2.12, 5.36, 28.52], [-1.79, 2.74, 28.54], [1.47, 6.01, 26.6], [-1.09, 6.4, 26.35], [-1.75, 8.81, 42.75], [-4.14, 9.42, 43.48], [-5.17, 8.39, 41.28], [-4.79, 5.76, 41.2], [-1.42, 9.13, 39.08], [-4.05, 9.5, 39.11], [-5.18, 8.38, 36.99], [-4.79, 5.75, 36.99], [-1.42, 9.13, 34.88], [-4.04, 9.51, 34.88], [-5.18, 8.38, 32.76], [-4.79, 5.75, 32.76], [-1.42, 9.13, 30.66], [-4.06, 9.49, 30.63], [-5.2, 8.36, 28.47], [-4.77, 5.75, 28.55], [-1.73, 8.8, 26.98], [-4.13, 9.43, 26.31]], "relaxed_positions_A": [[-2.25, 6.77, 7.1], [-4.51, 4.51, 6.92], [-4.5, 4.52, 10.13], [-2.25, 6.77, 10.2], [-2.26, 6.77, 13.36], [-4.51, 4.51, 13.36], [-4.51, 4.51, 16.55], [-2.26, 6.77, 16.55], [-2.26, 6.78, 19.67], [0.03, 9.0, 19.73], [-4.51, 4.53, 22.9], [-2.27, 6.79, 22.72], [-6.76, 6.77, 7.1], [-4.51, 9.02, 6.92], [-4.5, 9.03, 10.13], [-6.77, 6.77, 10.2], [-6.77, 6.77, 13.36], [-4.51, 9.02, 13.36], [-4.51, 9.02, 16.55], [-6.77, 6.77, 16.55], [-6.76, 6.78, 19.85], [-4.5, 9.04, 19.71], [-4.49, 9.05, 22.99], [-6.74, 6.8, 23.07], [-6.76, 11.28, 7.1], [-9.02, 9.02, 6.92], [-9.01, 9.03, 10.13], [-6.77, 11.28, 10.2], [2.26, 2.26, 13.36], [0.0, 0.0, 13.36], [0.0, 0.0, 16.55], [2.26, 2.26, 16.55], [-6.76, 11.27, 19.68], [4.48, 4.55, 19.73], [-9.01, 9.03, 22.9], [-6.75, 11.27, 22.72], [-2.25, 2.26, 7.1], [0.01, 4.51, 6.92], [0.01, 4.52, 10.13], [-2.25, 2.26, 10.2], [-2.26, 2.26, 13.36], [0.0, 4.51, 13.36], [0.0, 4.51, 16.55], [-2.26, 2.26, 16.55], [-2.25, 2.26, 19.68], [0.0, 4.52, 19.84], [0.03, 4.55, 23.24], [-2.21, 2.31, 23.91], [-4.76, 11.81, 42.77], [1.87, 3.4, 43.49], [0.84, 2.37, 41.3], [-7.81, 8.76, 41.22], [-4.44, 12.13, 39.1], [1.95, 3.48, 39.13], [0.83, 2.36, 37.01], [-7.81, 8.75, 37.01], [-4.43, 12.13, 34.9], [1.97, 3.49, 34.9], [0.83, 2.36, 32.78], [-7.81, 8.75, 32.78], [-4.43, 12.13, 30.68], [1.97, 3.49, 30.68], [0.83, 2.41, 28.54], [-7.81, 8.78, 28.56], [-4.75, 11.82, 27.0], [1.87, 3.44, 26.37], [1.25, 5.79, 42.77], [-1.14, 6.41, 43.49], [-2.17, 5.38, 41.3], [-1.79, 2.75, 41.22], [1.58, 6.11, 39.1], [-1.05, 6.49, 39.13], [-2.17, 5.37, 37.01], [-1.79, 2.74, 37.01], [1.59, 6.12, 34.9], [-1.04, 6.5, 34.9], [-2.17, 5.37, 32.78], [-1.79, 2.74, 32.78], [1.59, 6.12, 30.67], [-1.04, 6.5, 30.68], [-2.12, 5.37, 28.53], [-1.78, 2.75, 28.56], [1.45, 5.98, 26.7], [-1.09, 6.4, 26.37], [-1.75, 8.8, 42.77], [-4.15, 9.41, 43.49], [-5.18, 8.38, 41.3], [-4.8, 5.75, 41.22], [-1.43, 9.12, 39.1], [-4.06, 9.5, 39.13], [-5.18, 8.37, 37.01], [-4.8, 5.75, 37.01], [-1.42, 9.13, 34.9], [-4.05, 9.51, 34.9], [-5.18, 8.37, 32.78], [-4.8, 5.75, 32.78], [-1.43, 9.13, 30.68], [-4.06, 9.49, 30.64], [-5.2, 8.36, 28.49], [-4.78, 5.75, 28.56], [-1.73, 8.81, 27.0], [-4.14, 9.42, 26.31]], "largest_force_eV_per_A": 0.03}, "run_times": ["structure search with the learned potential PET-MAD and D3 (102 atoms): 159 s on 16 vCPUs (AMD EPYC).", "r²SCAN+rVV10 potentials and edges of a bulk crystal in our DFT code, 2 runs (2 atoms): 4 to 7 s each on 16 vCPUs (AMD EPYC, Intel Xeon).", "HSE06 band edges of a bulk crystal in our DFT code, 2 runs (2 atoms): 5 to 26 s each on 16 vCPUs (AMD EPYC, Intel Xeon).", "r²SCAN+rVV10 relaxation of a slab in our DFT code, 3 runs (48 to 102 atoms): 33 to 246 s each on 16 vCPUs (Intel Xeon).", "r²SCAN+rVV10 single point of a slab in our DFT code, 3 runs (48 to 102 atoms): 29 to 132 s each on 16 vCPUs (AMD EPYC)."]}